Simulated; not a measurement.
{"series": "incorporation of an adatom, as the top layers change (dopant: Bi; crystal: Si; face: (001)-2×1; cover: none)", "what_changes": "the top layers", "about": "These values are gathered from the members' own records, and the series may have further members that aren't given here. A pair of members is compared in the methods that have both. The methods disagree on it if two put it in opposite orders, each by more than any stated margin, and it's otherwise too close to tell if one is within that margin. Signs are counted likewise. A percentage is null where the mean size is within the margin. Agreement between methods doesn't show that they're right.", "quantities": [{"quantity": "the incorporation energy, in eV", "methods_and_checks": ["Plane-wave PAW DFT on slabs in the DFT code, with no zero-point terms. A learned potential proposed the structures, r²SCAN+rVV10 converged them, and any other method is a single point on those. This sort of energy hasn't been checked against measurements. RPBE has no dispersion term, so can put a state that dispersion binds, as it does a large adsorbed molecule, far too high. The methods' agreement is therefore also counted without it."], "members": [{"member": "the crystal's own", "r²SCAN+rVV10": -0.15, "HSE06-D3(BJ)": -0.19, "rev-vdW-DF2": -0.17, "RPBE": 0.03}, {"member": "with its top layer of As", "note": "Its own record lists a doubt.", "r²SCAN+rVV10": 0.24, "HSE06-D3(BJ)": 0.18, "rev-vdW-DF2": 0.22, "RPBE": 0.27}, {"member": "with its top layer of Sb", "note": "Its own record lists a doubt.", "r²SCAN+rVV10": 0.21, "HSE06-D3(BJ)": 0.2, "rev-vdW-DF2": 0.2, "RPBE": 0.22}], "agreement": {"margin": 0.03, "all methods but RPBE": {"on_each_member's_sign": {"agree": 3, "disagree": 0}, "on_each_pair's_order": {"agree": 2, "disagree": 0, "too_close_to_tell": 1}}, "all methods": {"on_each_member's_sign": {"agree": 2, "disagree": 0, "too_close_to_tell": 1}, "on_each_pair's_order": {"agree": 2, "disagree": 0, "too_close_to_tell": 1}}, "HSE06-D3(BJ) against r²SCAN+rVV10": {"on_each_member's_sign": {"agree": 3, "disagree": 0}, "on_each_pair's_order": {"agree": 2, "disagree": 0, "too_close_to_tell": 1}, "mean_difference": -0.0367, "mean_absolute_difference_as_percent_of_the_mean_size": 18.3, "mean_absolute_difference_in_changes_between_members_as_percent_of_their_mean_size": 12.8}, "rev-vdW-DF2 against r²SCAN+rVV10": {"on_each_member's_sign": {"agree": 3, "disagree": 0}, "on_each_pair's_order": {"agree": 2, "disagree": 0, "too_close_to_tell": 1}, "mean_difference": -0.0167, "mean_absolute_difference_as_percent_of_the_mean_size": 8.3, "mean_absolute_difference_in_changes_between_members_as_percent_of_their_mean_size": 2.6}, "RPBE against r²SCAN+rVV10": {"on_each_member's_sign": {"agree": 2, "disagree": 0, "too_close_to_tell": 1}, "on_each_pair's_order": {"agree": 2, "disagree": 0, "too_close_to_tell": 1}, "mean_difference": 0.0733, "mean_absolute_difference_as_percent_of_the_mean_size": 36.7, "mean_absolute_difference_in_changes_between_members_as_percent_of_their_mean_size": 43.6}}}]}